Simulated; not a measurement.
{"material": "P-1 In₄Sn₃O₁₂(001) on P6₃/mmc InSe(0001)", "family": "junctions of semiconductors and insulators", "design": {"substrate": "InSe", "film": "In4Sn3O12", "fit": 1}, "method": "One abrupt interface between two stoichiometric slabs in vacuum, at 0 K, with the film strained to the substrate. Indices are on the axes of each space group's standard setting. Each crystal was relaxed beforehand in r²SCAN+rVV10 in VASP. The learned potential PET-MAD ranked its faces and endings, and with D3 chose the arrangement, and but for magnetic metals and some other magnets set the film's thinning and inner displacements and each slab's far face, which DFT holds as they are. r²SCAN+rVV10 in our DFT code (PAW, 480 eV, dipole correction) relaxed up to 6 Å on each side of the interface, and the same atoms of each slab alone, for up to three pairs of endings. The values are those of the pair with the highest work of separation less the cost of its two cuts, which is the potential's less what the bare slabs gain in DFT. Band edges are those of the unstrained bulk crystals in HSE06, plus any spin–orbit shift from r²SCAN in VASP, lined up by the atoms' potentials in each slab's middle, and followed to the interface along any field there.", "check_against_measurements": {"summary": "The valence offsets were compared with published measurements on 103 pairs, whatever face was measured, and the conduction offsets on 40, many of them derived from measured gaps. They were 0.91 and 0.93 eV off (root mean square). Half of the valence offsets were within 0.38 eV, but 19 missed by over 1 eV, and the worst by 3.9 eV. Sorted afterwards, those with a face that is said to be made neutral by a partly filled plane, or with a warning of a field, did no better than predicting no change, and those with a gap of over 6 eV were about 1.2 eV off. The work and the dipole are unchecked. About a fifth of the library was added after this comparison: most of its magnets, ordered alloys and semimetals, every crystal of over 24 atoms, and those with Pr, Nd or a noble gas.", "properties": {"valence offset": {"bar": "missed, with a mean error in a change of 0.92 eV, against a bar of 0.35 and 1.76 for predicting no change", "least_change_taken_as_resolved": "0.95 eV"}, "conduction offset": {"bar": "missed, with a mean error in a change of 0.70 eV, against a bar of 0.35 and 1.42 for predicting no change", "least_change_taken_as_resolved": "0.95 eV"}}}, "warnings": ["Only those faces of In₄Sn₃O₁₂ that have small cells were tried, so it may have one of lower energy.", "In₄Sn₃O₁₂ is an ordered cell, which stands for a crystal whose mixed atoms are usually disordered.", "Nothing tests how far the two crystals would react in time, or whether this interface could be grown. Other faces, endings or oxygen contents can give very different values."], "substrate": {"formula": "InSe", "space_group": "P6_3/mmc", "lattice_lengths_A": [4.026, 4.026, 16.911], "face": "(0001)", "cells_in_the_ending": 1, "outer_planes_before_relaxing": "Se, In at 1.3 Å", "on_the_relaxed_bare_face": "each element's outermost atom lies at a depth of 0.0 Å for Se and 1.3 Å for In", "hse06_gap_eV": 1.12, "r2scan_rvv10_gap_without_spin_orbit_coupling_eV": 0.81, "spin_orbit_coupling_included": true, "bare_ionisation_energy_eV": 5.69, "bare_electron_affinity_eV": 4.57}, "film": {"formula": "In4Sn3O12", "space_group": "P-1", "lattice_lengths_A": [6.178, 6.266, 12.492], "face": "(001)", "cells_in_the_ending": 1, "outer_planes_before_relaxing": "SnO₂, InO at 0.6 Å, O at 1.4 Å, InO at 1.9 Å", "on_the_relaxed_bare_face": "each element's outermost atom lies at a depth of 0.0 Å for O, 0.5 Å for Sn and 1.0 Å for In", "note": "The lattice lengths are the unstrained crystal's, and the bare levels the strained film's.", "hse06_gap_eV": 2.78, "r2scan_rvv10_gap_without_spin_orbit_coupling_eV": 1.78, "spin_orbit_coupling_included": true, "bare_ionisation_energy_eV": 8.27, "bare_electron_affinity_eV": 5.49}, "fit": "3 cells of In₄Sn₃O₁₂(001) on 8 of InSe(0001), with [110] along [11-20], in 112.3 Å² and 324 atoms; the film is strained by +0.2% and −2.2% in the plane and +1.4% along its normal", "values": {"valence_offset_eV": -2.09, "conduction_offset_eV": -0.44, "work_of_separation_J_per_m2": 0.32, "shortest_distance_across_A": 2.88, "interface_dipole_eV": 0.49, "alignment": "staggered (type II), with the lower conduction edge in In₄Sn₃O₁₂ and the higher valence edge in InSe"}, "standard_errors": {}, "definitions": {"valence_offset_eV": "The film's valence edge less the substrate's.", "conduction_offset_eV": "The film's conduction edge less the substrate's.", "work_of_separation_J_per_m2": "The energy to part the interface into two relaxed slabs, with the film still strained.", "shortest_distance_across_A": "The shortest distance between an atom of the substrate and one of the film.", "interface_dipole_eV": "How far joining raises the film's levels against the substrate's, from where a common vacuum level puts them."}, "search": ["the learned potential PET-MAD, with D3's dispersion, relaxed 48 placings of 3 pairs of endings, and has a work of separation of 0.31 J/m² for this one", "InSe ends, before relaxing and in one cell of its face, in Se, In at 1.3 Å", "In₄Sn₃O₁₂ ends, before relaxing and in one cell of its face, in SnO₂, InO at 0.6 Å, O at 1.4 Å, InO at 1.9 Å"], "other_endings": ["in the same DFT with In₄Sn₃O₁₂ ending in InO, O at 0.5 Å, SnO at 1.3 Å, InO₂ at 1.9 Å (the cut goes through a plane of InO₂, and leaves it partly filled, with InO), which ranks 0.05 J/m² behind: valence offset −2.14 eV, conduction offset −0.49 eV, dipole +0.72 eV and work of separation 0.35 J/m², with a bare ionisation energy of 8.56 eV for In₄Sn₃O₁₂ and O–Se nearest across (its joined cell's furthest atom, of O, moved 0.67 Å)", "in the same DFT with In₄Sn₃O₁₂ ending in InO₂, SnO at 0.7 Å, O at 1.5 Å, InO at 1.9 Å, which ranks 0.11 J/m² behind: valence offset −2.33 eV, conduction offset −0.67 eV, dipole +0.30 eV and work of separation 0.35 J/m², with a bare ionisation energy of 8.32 eV for In₄Sn₃O₁₂ and O–Se nearest across (its joined cell's furthest atom, of Sn, moved 0.58 Å)"], "bonding": "shortest distance across 2.88 Å (O–Se, the film's atom first); contacts within 1.17 times their covalent radii and 0.7 Å of both atoms' shortest: none", "structure": {"cell_A": [[-8.051, 0.0, 0.0], [4.026, -13.945, 0.0], [0.0, 0.0, 64.0]], "symbols": "Se In In Se Se In In Se Se In In Se Se In In Se Se In In Se Se In In Se Se In In Se Se In In Se Se In In Se Se In In Se Se In In Se Se In In Se Se In In Se Se In In Se Se In In Se Se In In Se Se In In Se Se In In Se Se In In Se Se In In Se Se In In Se Se In In Se Se In In Se Se In In Se O O Sn O In O In O O Sn O O In O O Sn In O O O O In Sn O O In O O Sn O O In O In O Sn O O O O Sn O In O In O O Sn O O In O O Sn In O O O O In Sn O O In O O Sn O O In O In O Sn O O O O Sn O In O In O O Sn O O In O O Sn In O O O O In Sn O O In O O Sn O O In O In O Sn O O O O Sn O In O In O O Sn O O In O O Sn In O O O O In Sn O O In O O Sn O O In O In O Sn O O O O Sn O In O In O O Sn O O In O O Sn In O O O O In Sn O O In O O Sn O O In O In O Sn O O O O Sn O In O In O O Sn O O In O O Sn In O O O O In Sn O O In O O Sn O O In O In O Sn O O", "substrate_atoms": 96, "positions_from_the_learned_potential_A": [[-2.01, -8.13, 7.75], [0.01, -9.29, 9.02], [-0.0, -9.3, 11.82], [-2.01, -8.13, 13.08], [-0.0, -9.3, 16.21], [-2.01, -8.13, 17.48], [-2.01, -8.13, 20.27], [-0.0, -9.3, 21.54], [-2.01, -8.13, 24.67], [0.0, -9.29, 25.93], [-0.01, -9.31, 28.7], [-2.0, -8.18, 30.0], [-4.02, -4.64, 7.75], [-2.01, -5.8, 9.02], [-2.01, -5.81, 11.82], [-4.03, -4.65, 13.08], [-2.01, -5.81, 16.21], [-4.03, -4.65, 17.48], [-4.03, -4.65, 20.27], [-2.01, -5.81, 21.54], [-4.03, -4.65, 24.67], [-2.02, -5.81, 25.94], [-2.05, -5.88, 28.74], [-4.01, -4.67, 30.05], [-6.03, -1.16, 7.75], [-4.02, -2.32, 9.02], [-4.03, -2.32, 11.82], [-6.04, -1.16, 13.08], [-4.03, -2.32, 16.21], [-6.04, -1.16, 17.48], [-6.04, -1.16, 20.27], [-4.03, -2.32, 21.54], [-6.04, -1.16, 24.67], [-4.03, -2.32, 25.96], [-4.05, -2.35, 28.78], [-6.05, -1.12, 29.99], [2.02, -8.13, 7.75], [-4.02, -9.29, 9.02], [-4.03, -9.3, 11.82], [2.01, -8.13, 13.08], [-4.03, -9.3, 16.21], [2.01, -8.13, 17.48], [2.01, -8.13, 20.27], [-4.03, -9.3, 21.54], [2.01, -8.13, 24.67], [-4.03, -9.29, 25.93], [-4.0, -9.3, 28.71], [2.01, -8.2, 30.01], [0.01, -4.64, 7.75], [-6.03, -5.8, 9.02], [-6.04, -5.81, 11.82], [-0.0, -4.65, 13.08], [-6.04, -5.81, 16.21], [-0.0, -4.65, 17.48], [-0.0, -4.65, 20.27], [-6.04, -5.81, 21.54], [-0.0, -4.65, 24.67], [-6.03, -5.81, 25.95], [-6.0, -5.87, 28.77], [-0.02, -4.69, 29.91], [-2.01, -1.16, 7.75], [0.01, -2.32, 9.02], [-0.0, -2.32, 11.82], [-2.01, -1.16, 13.08], [-0.0, -2.32, 16.21], [-2.01, -1.16, 17.48], [-2.01, -1.16, 20.27], [-0.0, -2.32, 21.54], [-2.01, -1.16, 24.67], [-0.0, -2.32, 25.96], [-0.01, -2.3, 28.77], [-2.04, -1.15, 30.02], [0.01, -11.62, 7.75], [2.02, -12.78, 9.02], [2.01, -12.78, 11.82], [-0.0, -11.62, 13.08], [2.01, -12.78, 16.21], [-0.0, -11.62, 17.48], [-0.0, -11.62, 20.27], [2.01, -12.78, 21.54], [-0.0, -11.62, 24.67], [2.01, -12.78, 25.95], [1.98, -12.78, 28.75], [-0.02, -11.59, 29.97], [-4.02, -11.62, 7.75], [-2.01, -12.78, 9.02], [-2.01, -12.78, 11.82], [-4.03, -11.62, 13.08], [-2.01, -12.78, 16.21], [-4.03, -11.62, 17.48], [-4.03, -11.62, 20.27], [-2.01, -12.78, 21.54], [-4.03, -11.62, 24.67], [-2.01, -12.78, 25.91], [-1.96, -12.79, 28.67], [-3.98, -11.65, 29.88], [2.01, -13.75, 56.18], [-3.22, -12.65, 56.25], [-2.78, -1.57, 55.73], [-4.55, -0.4, 55.5], [0.55, -12.56, 55.22], [-0.77, -11.04, 54.89], [3.71, -13.48, 54.68], [2.23, -11.99, 54.16], [-3.25, -1.87, 53.75], [-5.05, -10.24, 53.57], [1.33, -9.16, 53.31], [-0.01, -13.12, 52.99], [-1.49, -11.56, 52.72], [-1.21, -0.14, 52.53], [2.61, -10.97, 51.67], [1.55, -12.78, 51.62], [0.67, -9.41, 51.22], [0.06, -11.41, 50.98], [-2.53, -2.81, 50.99], [3.04, -13.06, 50.07], [0.45, -13.75, 50.09], [-4.17, -1.79, 49.89], [-1.01, -12.38, 49.43], [1.87, -9.49, 49.34], [-2.25, -1.73, 48.58], [2.08, -13.5, 48.26], [0.53, -11.95, 48.11], [3.18, -11.37, 47.81], [1.51, -10.27, 47.44], [3.8, -13.93, 47.0], [-1.63, -13.18, 46.9], [-3.09, -2.33, 46.64], [-2.75, -0.17, 46.34], [-0.08, -12.75, 45.54], [1.17, -10.98, 45.5], [-0.99, -0.14, 45.04], [-4.25, -12.13, 44.94], [-1.59, -11.34, 44.88], [-1.09, -13.86, 43.94], [1.57, -13.07, 43.88], [2.33, -11.12, 43.77], [0.18, -9.58, 43.32], [-2.6, -12.45, 43.27], [-3.96, -1.79, 42.47], [0.41, -13.58, 42.17], [-1.05, -12.03, 41.92], [1.58, -11.28, 41.81], [-0.16, -10.3, 41.37], [2.19, -13.85, 41.0], [0.82, -8.61, 40.71], [3.3, -11.71, 40.55], [-4.45, -0.24, 40.23], [-0.52, -11.07, 39.47], [-1.67, -12.82, 39.39], [-2.53, -0.18, 38.93], [-3.13, -2.16, 38.72], [2.33, -12.15, 38.74], [-0.16, -13.1, 37.84], [1.3, -9.16, 37.83], [0.67, -11.15, 37.61], [-4.23, -12.44, 37.2], [-1.26, -0.31, 37.16], [2.56, -11.14, 36.28], [-1.19, -13.66, 36.11], [-2.68, -2.82, 35.82], [0.0, -11.41, 35.51], [-1.65, -1.06, 35.28], [-3.44, -0.09, 35.09], [3.18, -13.27, 34.68], [1.67, -11.76, 34.21], [2.11, -9.51, 33.96], [-3.22, -12.66, 33.63], [-2.14, -1.58, 33.34], [-3.91, -0.43, 33.12], [0.6, -12.6, 32.59], [-4.74, -11.48, 32.74], [-2.01, -9.1, 56.18], [0.81, -8.01, 56.25], [-2.78, -10.86, 55.73], [-4.55, -9.7, 55.5], [-3.47, -7.91, 55.22], [-4.8, -6.39, 54.89], [-0.32, -8.84, 54.68], [-1.8, -7.34, 54.16], [-3.25, -11.17, 53.75], [-1.02, -5.59, 53.57], [-2.69, -4.51, 53.31], [-4.03, -8.47, 52.99], [-5.51, -6.91, 52.72], [-1.21, -9.43, 52.53], [-1.42, -6.32, 51.67], [-2.47, -8.13, 51.62], [-3.36, -4.76, 51.22], [-3.96, -6.76, 50.98], [-2.53, -12.11, 50.99], [-0.99, -8.41, 50.07], [-3.58, -9.11, 50.09], [-4.17, -11.08, 49.89], [-5.04, -7.74, 49.43], [-2.16, -4.84, 49.34], [-2.25, -11.02, 48.58], [-1.95, -8.85, 48.26], [-3.5, -7.3, 48.11], [-0.84, -6.72, 47.81], [-2.52, -5.62, 47.44], [-0.23, -9.28, 47.0], [2.39, -8.53, 46.9], [-3.09, -11.62, 46.64], [-2.75, -9.47, 46.34], [-4.11, -8.11, 45.54], [-2.86, -6.33, 45.5], [-0.99, -9.43, 45.04], [-0.22, -7.48, 44.94], [-5.61, -6.69, 44.88], [-5.12, -9.22, 43.94], [-2.45, -8.43, 43.88], [-1.69, -6.48, 43.77], [-3.85, -4.93, 43.32], [1.42, -7.8, 43.27], [-3.96, -11.09, 42.47], [-3.62, -8.93, 42.17], [-5.08, -7.38, 41.92], [-2.45, -6.63, 41.81], [-4.19, -5.65, 41.37], [-1.84, -9.2, 41.0], [-3.21, -3.96, 40.71], [-0.73, -7.06, 40.55], [-4.45, -9.54, 40.23], [-4.54, -6.42, 39.47], [2.36, -8.18, 39.39], [-2.53, -9.47, 38.93], [-3.13, -11.45, 38.72], [-1.69, -7.51, 38.74], [-4.19, -8.45, 37.83], [-2.73, -4.52, 37.84], [-3.36, -6.5, 37.6], [-0.2, -7.77, 37.21], [-1.26, -9.58, 37.13], [-1.47, -6.5, 36.27], [-5.23, -8.99, 36.1], [-2.67, -12.09, 35.81], [-4.02, -6.76, 35.49], [-1.65, -10.32, 35.24], [-3.45, -9.39, 35.09], [-0.88, -8.6, 34.58], [-2.36, -7.08, 34.14], [-1.9, -4.89, 33.91], [0.8, -7.99, 33.55], [-2.18, -10.86, 33.3], [-3.96, -9.7, 33.14], [-3.52, -7.91, 32.57], [-0.67, -6.8, 32.6], [-6.04, -4.45, 56.18], [-3.22, -3.36, 56.25], [1.24, -6.22, 55.73], [-0.53, -5.05, 55.5], [0.55, -3.26, 55.22], [-0.77, -1.74, 54.89], [-4.34, -4.19, 54.68], [-5.83, -2.69, 54.16], [0.77, -6.52, 53.75], [-5.05, -0.94, 53.57], [-2.69, -13.81, 53.31], [-0.01, -3.82, 52.99], [-1.49, -2.26, 52.72], [-5.23, -4.78, 52.53], [-5.44, -1.67, 51.67], [-6.5, -3.48, 51.62], [-7.38, -0.12, 51.22], [0.06, -2.11, 50.98], [1.5, -7.46, 50.99], [-5.01, -3.76, 50.07], [0.45, -4.46, 50.09], [-0.15, -6.44, 49.89], [-1.01, -3.09, 49.43], [-6.18, -0.19, 49.34], [1.77, -6.37, 48.58], [-5.97, -4.2, 48.26], [0.53, -2.65, 48.11], [-4.87, -2.07, 47.81], [-6.54, -0.97, 47.44], [-4.25, -4.64, 47.0], [-1.63, -3.88, 46.9], [0.94, -6.98, 46.64], [1.28, -4.82, 46.34], [-0.08, -3.46, 45.54], [-6.88, -1.68, 45.5], [-5.01, -4.78, 45.04], [-4.25, -2.84, 44.94], [-1.59, -2.04, 44.88], [-1.09, -4.57, 43.94], [-6.48, -3.78, 43.88], [-5.72, -1.83, 43.77], [-7.87, -0.29, 43.32], [-2.6, -3.16, 43.27], [0.06, -6.44, 42.47], [0.41, -4.29, 42.17], [-1.05, -2.73, 41.92], [-6.48, -1.98, 41.81], [-0.16, -1.0, 41.37], [-5.87, -4.55, 41.0], [-3.21, -13.26, 40.71], [-4.76, -2.41, 40.55], [-0.43, -4.89, 40.23], [-0.52, -1.78, 39.47], [-1.67, -3.53, 39.39], [-6.56, -4.83, 38.93], [0.9, -6.81, 38.72], [-5.72, -2.86, 38.74], [-0.16, -3.81, 37.84], [-2.72, -13.82, 37.83], [-7.37, -1.86, 37.62], [-4.23, -3.14, 37.21], [-5.29, -4.95, 37.13], [-5.48, -1.85, 36.28], [-1.18, -4.37, 36.1], [1.33, -7.44, 35.8], [0.02, -2.13, 35.53], [-5.69, -5.68, 35.24], [0.57, -4.74, 35.04], [-4.9, -3.95, 34.62], [-6.38, -2.44, 34.18], [-5.91, -0.24, 33.93], [-3.23, -3.38, 33.58], [-6.19, -6.19, 33.28], [0.1, -5.02, 33.06], [0.56, -3.22, 32.58], [-4.67, -2.18, 32.61]], "relaxed_positions_A": [[-2.01, -8.13, 7.75], [0.01, -9.29, 9.02], [0.0, -9.3, 11.82], [-2.01, -8.13, 13.08], [0.0, -9.3, 16.21], [-2.01, -8.13, 17.48], [-2.01, -8.13, 20.27], [0.0, -9.3, 21.54], [-2.01, -8.13, 24.67], [0.01, -9.29, 25.92], [-0.01, -9.29, 28.68], [-2.0, -8.17, 29.99], [-4.02, -4.64, 7.75], [-2.01, -5.8, 9.02], [-2.01, -5.81, 11.82], [-4.03, -4.65, 13.08], [-2.01, -5.81, 16.21], [-4.03, -4.65, 17.48], [-4.03, -4.65, 20.27], [-2.01, -5.81, 21.54], [-4.03, -4.65, 24.67], [-2.02, -5.81, 25.94], [-2.06, -5.86, 28.73], [-4.01, -4.65, 30.08], [-6.03, -1.16, 7.75], [-4.02, -2.32, 9.02], [-4.03, -2.32, 11.82], [-6.04, -1.16, 13.08], [-4.03, -2.32, 16.21], [-6.04, -1.16, 17.48], [-6.04, -1.16, 20.27], [-4.03, -2.32, 21.54], [-6.04, -1.16, 24.67], [-4.03, -2.32, 25.96], [-4.05, -2.33, 28.77], [-6.05, -1.1, 30.0], [2.02, -8.13, 7.75], [-4.02, -9.29, 9.02], [-4.03, -9.3, 11.82], [2.01, -8.13, 13.08], [-4.03, -9.3, 16.21], [2.01, -8.13, 17.48], [2.01, -8.13, 20.27], [-4.03, -9.3, 21.54], [2.01, -8.13, 24.67], [-4.03, -9.29, 25.92], [-4.0, -9.28, 28.7], [2.01, -8.19, 30.04], [0.01, -4.64, 7.75], [-6.03, -5.8, 9.02], [-6.04, -5.81, 11.82], [0.0, -4.65, 13.08], [-6.04, -5.81, 16.21], [0.0, -4.65, 17.48], [0.0, -4.65, 20.27], [-6.04, -5.81, 21.54], [0.0, -4.65, 24.67], [-6.03, -5.82, 25.96], [-5.99, -5.85, 28.79], [-0.03, -4.68, 29.93], [-2.01, -1.16, 7.75], [0.01, -2.32, 9.02], [0.0, -2.32, 11.82], [-2.01, -1.16, 13.08], [0.0, -2.32, 16.21], [-2.01, -1.16, 17.48], [-2.01, -1.16, 20.27], [0.0, -2.32, 21.54], [-2.01, -1.16, 24.67], [-0.0, -2.32, 25.95], [-0.01, -2.27, 28.77], [-2.04, -1.13, 30.02], [0.01, -11.62, 7.75], [2.02, -12.78, 9.02], [2.01, -12.78, 11.82], [0.0, -11.62, 13.08], [2.01, -12.78, 16.21], [0.0, -11.62, 17.48], [0.0, -11.62, 20.27], [2.01, -12.78, 21.54], [0.0, -11.62, 24.67], [2.01, -12.78, 25.94], [1.98, -12.76, 28.73], [-0.02, -11.57, 29.96], [-4.02, -11.62, 7.75], [-2.01, -12.78, 9.02], [-2.01, -12.78, 11.82], [-4.03, -11.62, 13.08], [-2.01, -12.78, 16.21], [-4.03, -11.62, 17.48], [-4.03, -11.62, 20.27], [-2.01, -12.78, 21.54], [-4.03, -11.62, 24.67], [-2.01, -12.78, 25.9], [-1.96, -12.77, 28.64], [-3.98, -11.63, 29.87], [1.99, -13.75, 56.14], [-3.24, -12.66, 56.21], [-2.8, -1.57, 55.69], [-4.57, -0.41, 55.46], [0.54, -12.56, 55.18], [-0.79, -11.04, 54.84], [3.69, -13.49, 54.64], [2.21, -11.99, 54.12], [-3.27, -1.88, 53.7], [-5.07, -10.24, 53.52], [1.31, -9.17, 53.27], [-0.02, -13.12, 52.95], [-1.51, -11.57, 52.68], [-1.23, -0.14, 52.48], [2.59, -10.97, 51.62], [1.54, -12.79, 51.58], [0.65, -9.42, 51.18], [0.04, -11.41, 50.93], [-2.55, -2.82, 50.95], [3.02, -13.06, 50.03], [0.43, -13.76, 50.05], [-4.19, -1.79, 49.84], [-1.03, -12.39, 49.39], [1.85, -9.5, 49.3], [-2.27, -1.73, 48.54], [2.06, -13.51, 48.22], [0.51, -11.96, 48.06], [3.17, -11.37, 47.77], [1.49, -10.27, 47.4], [3.78, -13.94, 46.96], [-1.65, -13.19, 46.85], [-3.1, -2.33, 46.6], [-2.77, -0.18, 46.3], [-0.1, -12.76, 45.5], [1.15, -10.99, 45.46], [-1.0, -0.14, 45.0], [-4.27, -12.14, 44.89], [-1.61, -11.35, 44.83], [-1.11, -13.87, 43.9], [1.55, -13.08, 43.83], [2.32, -11.13, 43.73], [0.16, -9.59, 43.27], [-2.62, -12.46, 43.23], [-3.98, -1.8, 42.43], [0.39, -13.59, 42.13], [-1.07, -12.03, 41.88], [1.56, -11.28, 41.77], [-0.18, -10.3, 41.33], [2.17, -13.85, 40.96], [0.8, -8.62, 40.67], [3.28, -11.72, 40.51], [-4.47, -0.25, 40.19], [-0.54, -11.08, 39.43], [-1.68, -12.83, 39.35], [-2.55, -0.18, 38.88], [-3.14, -2.16, 38.68], [2.32, -12.16, 38.7], [-0.17, -13.1, 37.81], [1.28, -9.17, 37.8], [0.66, -11.15, 37.57], [-4.24, -12.46, 37.14], [-1.27, -0.32, 37.14], [2.55, -11.14, 36.25], [-1.19, -13.65, 36.06], [-2.67, -2.82, 35.8], [-0.0, -11.42, 35.49], [-1.65, -1.07, 35.24], [-3.43, -0.1, 35.06], [3.2, -13.27, 34.71], [1.68, -11.76, 34.2], [2.11, -9.51, 33.94], [-3.22, -12.67, 33.59], [-2.14, -1.59, 33.32], [-3.9, -0.43, 33.08], [0.61, -12.6, 32.58], [-4.74, -11.48, 32.73], [-2.03, -9.1, 56.14], [0.79, -8.01, 56.21], [-2.8, -10.87, 55.69], [-4.57, -9.71, 55.46], [-3.49, -7.92, 55.18], [-4.82, -6.39, 54.84], [-0.33, -8.84, 54.64], [-1.82, -7.34, 54.12], [-3.27, -11.17, 53.7], [-1.04, -5.6, 53.52], [-2.71, -4.52, 53.27], [-4.05, -8.48, 52.95], [-5.53, -6.92, 52.68], [-1.23, -9.44, 52.48], [-1.43, -6.32, 51.62], [-2.49, -8.14, 51.58], [-3.37, -4.77, 51.18], [-3.98, -6.76, 50.93], [-2.55, -12.11, 50.95], [-1.0, -8.41, 50.03], [-3.59, -9.11, 50.05], [-4.19, -11.09, 49.84], [-5.05, -7.74, 49.39], [-2.17, -4.85, 49.3], [-2.27, -11.03, 48.54], [-1.97, -8.86, 48.22], [-3.51, -7.31, 48.06], [-0.86, -6.72, 47.77], [-2.54, -5.62, 47.4], [-0.25, -9.29, 46.96], [2.38, -8.54, 46.85], [-3.11, -11.63, 46.6], [-2.77, -9.47, 46.3], [-4.12, -8.11, 45.5], [-2.88, -6.34, 45.46], [-1.0, -9.44, 45.0], [-0.24, -7.49, 44.89], [-5.63, -6.7, 44.83], [-5.14, -9.22, 43.9], [-2.47, -8.43, 43.83], [-1.71, -6.48, 43.73], [-3.87, -4.94, 43.27], [1.4, -7.81, 43.23], [-3.98, -11.1, 42.43], [-3.63, -8.94, 42.13], [-5.09, -7.39, 41.88], [-2.47, -6.63, 41.77], [-4.2, -5.65, 41.33], [-1.86, -9.2, 40.96], [-3.22, -3.97, 40.67], [-0.75, -7.07, 40.51], [-4.47, -9.55, 40.19], [-4.56, -6.43, 39.43], [2.34, -8.18, 39.35], [-2.55, -9.48, 38.88], [-3.14, -11.46, 38.68], [-1.71, -7.51, 38.7], [-4.2, -8.46, 37.8], [-2.74, -4.53, 37.81], [-3.36, -6.51, 37.55], [-0.21, -7.79, 37.15], [-1.27, -9.59, 37.1], [-1.47, -6.49, 36.24], [-5.23, -8.99, 36.06], [-2.66, -12.08, 35.79], [-4.02, -6.77, 35.46], [-1.65, -10.32, 35.2], [-3.45, -9.4, 35.06], [-0.86, -8.59, 34.59], [-2.34, -7.08, 34.12], [-1.89, -4.89, 33.88], [0.8, -8.0, 33.5], [-2.17, -10.86, 33.27], [-3.96, -9.7, 33.1], [-3.52, -7.91, 32.57], [-0.67, -6.81, 32.58], [-6.06, -4.46, 56.14], [-3.24, -3.36, 56.21], [1.23, -6.22, 55.69], [-0.54, -5.06, 55.46], [0.54, -3.27, 55.18], [-0.79, -1.75, 54.84], [-4.36, -4.19, 54.64], [-5.84, -2.69, 54.12], [0.76, -6.53, 53.7], [-5.07, -0.95, 53.52], [-2.71, -13.81, 53.27], [-0.02, -3.83, 52.95], [-1.51, -2.27, 52.68], [-5.25, -4.79, 52.48], [-5.46, -1.67, 51.62], [-6.51, -3.49, 51.58], [-7.4, -0.12, 51.18], [0.04, -2.12, 50.93], [1.48, -7.46, 50.95], [-5.03, -3.77, 50.03], [0.43, -4.46, 50.05], [-0.16, -6.44, 49.84], [-1.03, -3.09, 49.39], [-6.2, -0.2, 49.3], [1.76, -6.38, 48.54], [-5.99, -4.21, 48.22], [0.51, -2.66, 48.06], [-4.88, -2.08, 47.77], [-6.56, -0.98, 47.4], [-4.27, -4.64, 46.96], [-1.65, -3.89, 46.85], [0.92, -6.98, 46.6], [1.26, -4.82, 46.3], [-0.1, -3.46, 45.5], [-6.9, -1.69, 45.46], [-5.03, -4.79, 45.0], [-4.27, -2.84, 44.89], [-1.61, -2.05, 44.83], [-1.11, -4.57, 43.9], [-6.5, -3.78, 43.83], [-5.74, -1.83, 43.73], [-7.89, -0.29, 43.27], [-2.62, -3.16, 43.23], [0.05, -6.45, 42.43], [0.39, -4.29, 42.13], [-1.07, -2.74, 41.88], [-6.49, -1.99, 41.77], [-0.18, -1.01, 41.33], [-5.88, -4.56, 40.96], [-3.22, -13.27, 40.67], [-4.77, -2.42, 40.51], [-0.44, -4.9, 40.19], [-0.54, -1.78, 39.43], [-1.68, -3.53, 39.35], [-6.58, -4.83, 38.88], [0.88, -6.81, 38.68], [-5.73, -2.86, 38.7], [-0.18, -3.82, 37.81], [-2.74, -13.82, 37.8], [-7.38, -1.86, 37.58], [-4.24, -3.16, 37.15], [-5.31, -4.96, 37.1], [-5.48, -1.84, 36.25], [-1.18, -4.36, 36.04], [1.34, -7.43, 35.78], [0.01, -2.14, 35.51], [-5.69, -5.68, 35.19], [0.57, -4.75, 35.0], [-4.87, -3.94, 34.64], [-6.36, -2.44, 34.16], [-5.9, -0.23, 33.92], [-3.22, -3.4, 33.52], [-6.18, -6.19, 33.24], [0.11, -5.03, 32.99], [0.58, -3.2, 32.58], [-4.68, -2.19, 32.61]], "largest_force_eV_per_A": 0.035}, "run_times": ["structure search with the learned potential PET-MAD and D3 (324 atoms): 1,158 s on 16 vCPUs (Intel Xeon).", "r²SCAN+rVV10 potentials and edges of a bulk crystal in our DFT code, 2 runs (8 to 38 atoms): 8 to 14 s each on 16 vCPUs (AMD EPYC, Intel Xeon).", "HSE06 band edges of a bulk crystal in our DFT code (8 atoms): 14 s on 16 vCPUs (Intel Xeon).", "HSE06 band edges of a bulk crystal in our DFT code (38 atoms): 17 s on 60 vCPUs (AMD EPYC).", "r²SCAN+rVV10 relaxation of a slab in our DFT code, 7 runs (96 to 324 atoms): 74 to 2,939 s each on 16 vCPUs (AMD EPYC).", "r²SCAN+rVV10 single point of a slab in our DFT code, 3 runs (324 atoms): 505 to 1,496 s each on 60 vCPUs (Intel Xeon).", "r²SCAN+rVV10 single point of a slab in our DFT code, 4 runs (96 to 228 atoms): 222 to 254 s each on 16 vCPUs (AMD EPYC)."]}